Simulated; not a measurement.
{"formula": "MgIr4B3", "space_group": "Pmmm", "property": "Bader charges", "method": {"name": "r²SCAN, with Bader's analysis of the density", "program": "our DFT code", "known_error": "In our tests on over 100 crystals, our DFT code's and VASP's mean charges of an element differed by 0.01 e in the median, and by about 0.3 e at most, in perchlorates, where our DFT code's match a calculation with all the electrons."}, "notes": ["Sites are numbered by element in the order of the structure's list, and are given only where an element's atoms differ by 0.05 e or more.", "A Bader charge is not an oxidation state: in a salt it's usually smaller, and in an alloy it also counts how the atoms share the space.", "Our own script averages the atoms' charges, and gives any maximum of the density on a bond between two like atoms of a non-metal or metalloid to those atoms.", "Electrons between the atoms, as in an electride, count as an atom's unless the density has a maximum there.", "The values leave out spin–orbit coupling."], "values": {"mean_charges_e": {"Mg": 1.62, "Ir": -0.6, "B": 0.26}, "charges_of_unlike_sites_e": {"Ir1": -0.19, "Ir2": -0.99, "Ir3": -0.22, "Ir4": -0.98, "B1": 0.22, "B2": 0.3, "B3": 0.25}, "mean_basin_volumes_Å3": {"Mg": 5.3, "Ir": 17.6, "B": 6.2}}, "structure": {"cell": {"a": 2.815, "b": 2.846, "c": 23.535}, "sites": [["Mg", "1a", 0, 0, 0], ["Mg", "1d", 0.5, 0, 0.5], ["Ir", "2q", 0, 0, 0.3062], ["Ir", "2r", 0, 0.5, 0.4137], ["Ir", "2s", 0.5, 0, 0.1977], ["Ir", "2t", 0.5, 0.5, 0.0875], ["B", "2q", 0, 0, 0.1228], ["B", "2r", 0, 0.5, 0.2399], ["B", "2s", 0.5, 0, 0.3758]], "relaxed_in": "r²SCAN", "starting_structure": "a guess, made by putting other elements into another crystal's structure, and relaxing or resizing it with learned potentials"}, "ground_state": {"method": "r²SCAN", "program": "our DFT code", "energy_above_hull_meV_per_atom": 7, "magnetic_order": "none"}, "run_times": {"this_property": ["Our DFT code, r²SCAN single point with Bader charges (16 atoms, 540 k-points): 14 s on 16 vCPUs (AMD EPYC)."]}}